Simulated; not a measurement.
{"material": "Pmn2₁ Cu₂HgSiSe₄(110) on P6₃mc ZnO(10-10)", "family": "junctions of semiconductors and insulators", "design": {"substrate": "ZnO", "film": "Cu2HgSiSe4", "fit": 1}, "method": "One abrupt interface between two stoichiometric slabs in vacuum, at 0 K, with the film strained to the substrate. Indices are on the axes of each space group's standard setting. Each crystal was relaxed beforehand in r²SCAN+rVV10 in VASP. The learned potential PET-MAD ranked its faces and endings, and with D3 chose the arrangement, and but for magnetic metals and some other magnets set the film's thinning and inner displacements and each slab's far face, which DFT holds as they are. r²SCAN+rVV10 in our DFT code (PAW, 480 eV, dipole correction) relaxed up to 6 Å on each side of the interface, and the same atoms of each slab alone, for up to three pairs of endings. The values are those of the pair with the highest work of separation less the cost of its two cuts, which is the potential's less what the bare slabs gain in DFT. Band edges are those of the unstrained bulk crystals in HSE06, plus any spin–orbit shift from r²SCAN in VASP, lined up by the atoms' potentials in each slab's middle, and followed to the interface along any field there.", "check_against_measurements": {"summary": "The valence offsets were compared with published measurements on 103 pairs, whatever face was measured, and the conduction offsets on 40, many of them derived from measured gaps. They were 0.91 and 0.93 eV off (root mean square). Half of the valence offsets were within 0.38 eV, but 19 missed by over 1 eV, and the worst by 3.9 eV. Sorted afterwards, those with a face that is said to be made neutral by a partly filled plane, or with a warning of a field, did no better than predicting no change, and those with a gap of over 6 eV were about 1.2 eV off. The work and the dipole are unchecked. About a fifth of the library was added after this comparison: most of its magnets, ordered alloys and semimetals, every crystal of over 24 atoms, and those with Pr, Nd or a noble gas.", "properties": {"valence offset": {"bar": "missed, with a mean error in a change of 0.92 eV, against a bar of 0.35 and 1.76 for predicting no change", "least_change_taken_as_resolved": "0.95 eV"}, "conduction offset": {"bar": "missed, with a mean error in a change of 0.70 eV, against a bar of 0.35 and 1.42 for predicting no change", "least_change_taken_as_resolved": "0.95 eV"}}}, "warnings": ["Spin–orbit coupling may close or invert Cu₂HgSiSe₄'s gap, which these edges don't allow for, so they may be out by a few tenths of an eV.", "Nothing tests how far the two crystals would react in time, or whether this interface could be grown. Other faces, endings or oxygen contents can give very different values."], "caution": "Some of these results are doubtful; see the notes after them.", "substrate": {"formula": "ZnO", "space_group": "P6_3mc", "lattice_lengths_A": [3.232, 3.232, 5.202], "face": "(10-10)", "cells_in_the_ending": 1, "outer_planes_before_relaxing": "ZnO, ZnO at 0.9 Å, ZnO at 2.8 Å", "on_the_relaxed_bare_face": "each element's outermost atom lies at a depth of 0.0 Å for O and 0.3 Å for Zn", "hse06_gap_eV": 2.52, "r2scan_rvv10_gap_without_spin_orbit_coupling_eV": 1.19, "spin_orbit_coupling_included": true, "bare_ionisation_energy_eV": 7.08, "bare_electron_affinity_eV": 4.55}, "film": {"formula": "Cu2HgSiSe4", "space_group": "Pmn2_1", "lattice_lengths_A": [8.003, 6.772, 6.574], "face": "(110)", "cells_in_the_ending": 1, "outer_planes_before_relaxing": "HgSe, CuSe at 0.4 Å, CuSe at 1.3 Å, SiSe at 1.8 Å", "on_the_relaxed_bare_face": "each element's outermost atom lies at a depth of 0.0 Å for Se, 0.7 Å for Hg, 1.1 Å for Cu and 1.7 Å for Si", "note": "The lattice lengths are the unstrained crystal's, and the bare levels the strained film's.", "hse06_gap_eV": 1.04, "r2scan_rvv10_gap_without_spin_orbit_coupling_eV": 0.31, "spin_orbit_coupling_included": true, "bare_ionisation_energy_eV": 5.32, "bare_electron_affinity_eV": 4.28}, "fit": "1 cell of Cu₂HgSiSe₄(110) on 4 of ZnO(10-10), with [001] along [1-210], in 67.3 Å² and 208 atoms; the film is strained by −0.8% and −1.7% in the plane and +1.2% along its normal", "values": {"valence_offset_eV": 1.88, "conduction_offset_eV": 0.4, "work_of_separation_J_per_m2": 0.56, "shortest_distance_across_A": 2.01, "interface_dipole_eV": 0.12, "alignment": "staggered (type II), with the lower conduction edge in ZnO and the higher valence edge in Cu₂HgSiSe₄"}, "standard_errors": {"valence_offset_eV": 0.2, "conduction_offset_eV": 0.2, "interface_dipole_eV": 0.2}, "definitions": {"valence_offset_eV": "The film's valence edge less the substrate's.", "conduction_offset_eV": "The film's conduction edge less the substrate's.", "work_of_separation_J_per_m2": "The energy to part the interface into two relaxed slabs, with the film still strained.", "shortest_distance_across_A": "The shortest distance between an atom of the substrate and one of the film.", "interface_dipole_eV": "How far joining raises the film's levels against the substrate's, from where a common vacuum level puts them.", "standard_errors": "Rough allowances for tied endings, a field in a slab, charge in r²SCAN's bands or a semimetal's gap on the k-mesh. They aren't statistical, and leave out the method's own error."}, "search": ["the learned potential PET-MAD, with D3's dispersion, relaxed 32 placings, and has a work of separation of 0.57 J/m² for this one", "ZnO ends, before relaxing and in one cell of its face, in ZnO, ZnO at 0.9 Å, ZnO at 2.8 Å", "Cu₂HgSiSe₄ ends, before relaxing and in one cell of its face, in HgSe, CuSe at 0.4 Å, CuSe at 1.3 Å, SiSe at 1.8 Å"], "other_endings": [], "bonding": "shortest distance across 2.01 Å (Cu–O, the film's atom first); contacts within 1.17 times their covalent radii and 0.7 Å of both atoms' shortest: Cu–O 3.0 per nm² at 2.01–2.02 Å, Se–Zn 3.0 per nm² at 2.46–2.51 Å, Cu–Zn 1.5 per nm² at 2.68 Å", "structure": {"cell_A": [[6.464, 0.0, 0.0], [0.0, 10.404, 0.0], [0.0, 0.0, 60.48]], "symbols": "Zn O Zn O Zn O Zn O Zn O Zn O Zn O Zn O Zn O Zn O Zn O Zn O Zn O Zn O Zn O Zn O Zn O Zn O Zn O Zn O Zn O Zn O Zn O Zn O Zn O Zn O Zn O Zn O Zn O Zn O Zn O Zn O Zn O Zn O Zn O Zn O Zn O Zn O Zn O Zn O Zn O Zn O Zn O Zn O Zn O Zn O Zn O Zn O Zn O Zn O Zn O Zn O Zn O Zn O Zn O Zn O Zn O Zn O Zn O Zn O Zn O Zn O Zn O Zn O Hg Se Cu Se Cu Se Si Se Se Si Se Cu Se Cu Se Hg Hg Se Cu Se Cu Se Si Se Se Si Se Cu Se Cu Se Hg Hg Se Cu Se Cu Se Si Se Se Si Se Cu Se Cu Se Hg Hg Se Cu Se Cu Se Si Se Se Si Se Cu Se Cu Se Hg Hg Se Cu Se Cu Se Si Se Se Si Se Cu Se Cu Se Hg", "substrate_atoms": 128, "positions_from_the_learned_potential_A": [[1.61, 10.23, 6.92], [1.61, 3.22, 6.59], [3.23, 2.61, 7.4], [3.23, 0.64, 7.52], [3.23, 10.4, 9.42], [3.23, 3.23, 9.35], [1.62, 2.62, 10.27], [1.61, 0.64, 10.3], [1.62, 0.0, 12.15], [1.62, 3.23, 12.15], [3.23, 2.6, 13.09], [3.23, 0.63, 13.09], [3.23, 0.0, 14.95], [3.23, 3.23, 14.95], [1.62, 2.6, 15.89], [1.62, 0.63, 15.89], [1.62, 0.0, 17.75], [1.62, 3.23, 17.75], [3.23, 2.6, 18.69], [3.23, 0.63, 18.69], [3.23, 0.0, 20.55], [3.23, 3.23, 20.55], [1.62, 2.6, 21.48], [1.62, 0.63, 21.48], [1.62, 10.4, 23.34], [1.62, 3.23, 23.34], [0.02, 2.61, 24.26], [6.46, 0.64, 24.24], [3.28, 10.38, 26.11], [3.14, 3.24, 26.16], [1.62, 2.39, 27.07], [1.59, 0.44, 26.95], [1.61, 5.03, 6.92], [1.61, 8.42, 6.59], [3.23, 7.81, 7.4], [3.23, 5.85, 7.52], [3.23, 5.19, 9.42], [3.23, 8.44, 9.35], [1.62, 7.83, 10.27], [1.61, 5.85, 10.3], [1.62, 5.2, 12.15], [1.62, 8.43, 12.15], [3.23, 7.8, 13.09], [3.23, 5.83, 13.09], [3.23, 5.2, 14.95], [3.23, 8.43, 14.95], [1.62, 7.8, 15.89], [1.62, 5.83, 15.89], [1.62, 5.2, 17.75], [1.62, 8.43, 17.75], [3.23, 7.8, 18.69], [3.23, 5.83, 18.69], [3.23, 5.2, 20.55], [3.23, 8.43, 20.55], [1.62, 7.8, 21.48], [1.62, 5.83, 21.48], [1.62, 5.2, 23.34], [1.64, 8.42, 23.36], [6.46, 7.75, 24.19], [0.02, 5.79, 24.29], [3.19, 5.23, 26.24], [3.3, 8.42, 26.16], [1.63, 7.71, 26.76], [1.59, 5.86, 27.23], [4.84, 10.23, 6.92], [4.84, 3.22, 6.59], [6.46, 2.61, 7.4], [6.46, 0.64, 7.52], [6.46, 10.4, 9.42], [6.46, 3.23, 9.35], [4.85, 2.62, 10.27], [4.85, 0.64, 10.3], [4.85, 0.0, 12.15], [4.85, 3.23, 12.15], [6.46, 2.6, 13.09], [6.46, 0.63, 13.09], [6.46, 0.0, 14.95], [6.46, 3.23, 14.95], [4.85, 2.6, 15.89], [4.85, 0.63, 15.89], [4.85, 0.0, 17.75], [4.85, 3.23, 17.75], [6.46, 2.6, 18.69], [6.46, 0.63, 18.69], [6.46, 0.0, 20.55], [6.46, 3.23, 20.55], [4.85, 2.6, 21.48], [4.85, 0.63, 21.48], [4.85, 0.0, 23.33], [4.85, 3.23, 23.38], [3.22, 2.6, 24.25], [3.24, 0.63, 24.26], [6.4, 10.36, 26.08], [0.11, 3.23, 26.19], [4.85, 2.7, 26.75], [4.85, 0.79, 26.96], [4.84, 5.03, 6.92], [4.84, 8.42, 6.59], [6.46, 7.81, 7.4], [6.46, 5.85, 7.52], [6.46, 5.19, 9.42], [6.46, 8.44, 9.35], [4.85, 7.83, 10.27], [4.85, 5.85, 10.3], [4.85, 5.2, 12.15], [4.85, 8.43, 12.15], [6.46, 7.8, 13.09], [6.46, 5.83, 13.09], [6.46, 5.2, 14.95], [6.46, 8.43, 14.95], [4.85, 7.8, 15.89], [4.85, 5.83, 15.89], [4.85, 5.2, 17.75], [4.85, 8.43, 17.75], [6.46, 7.8, 18.69], [6.46, 5.83, 18.69], [6.46, 5.2, 20.55], [6.46, 8.43, 20.55], [4.85, 7.8, 21.48], [4.85, 5.83, 21.48], [4.84, 5.21, 23.37], [4.85, 8.43, 23.34], [3.26, 7.77, 24.26], [3.21, 5.81, 24.32], [0.02, 5.23, 26.21], [0.0, 8.4, 26.05], [4.91, 7.69, 27.08], [4.84, 5.81, 26.95], [4.36, 3.78, 53.24], [1.9, 4.22, 53.89], [1.27, 2.26, 52.79], [5.58, 1.5, 53.34], [4.27, 7.75, 51.98], [2.13, 7.7, 52.8], [1.43, 5.66, 52.16], [5.59, 5.78, 52.05], [2.46, 0.75, 51.48], [4.73, 0.96, 51.3], [5.64, 9.3, 50.93], [1.59, 8.98, 50.89], [2.27, 4.95, 50.12], [4.65, 4.71, 50.13], [5.25, 2.44, 49.62], [1.44, 2.42, 49.65], [4.64, 8.46, 48.62], [1.99, 8.46, 48.61], [1.42, 6.17, 48.23], [5.51, 5.94, 48.18], [4.65, 1.64, 47.45], [2.28, 1.56, 47.21], [1.44, 9.86, 46.88], [5.63, 10.0, 46.71], [2.39, 5.16, 46.32], [4.67, 5.29, 46.15], [5.51, 3.19, 45.82], [1.42, 3.11, 45.58], [2.28, 9.2, 44.84], [4.65, 8.99, 44.8], [5.22, 6.7, 44.42], [1.4, 6.69, 44.39], [4.64, 2.39, 43.39], [1.99, 2.4, 43.38], [1.42, 0.11, 43.0], [5.51, 10.28, 42.95], [4.65, 5.98, 42.22], [2.28, 5.9, 41.97], [1.44, 3.8, 41.65], [5.63, 3.94, 41.48], [2.39, 9.5, 41.09], [4.67, 9.63, 40.92], [5.51, 7.53, 40.58], [1.42, 7.45, 40.35], [2.28, 3.14, 39.61], [4.65, 2.92, 39.57], [5.22, 0.64, 39.19], [1.4, 0.63, 39.16], [4.64, 6.73, 38.16], [1.99, 6.74, 38.14], [1.42, 4.45, 37.77], [5.51, 4.22, 37.72], [4.65, 10.33, 36.98], [2.28, 10.24, 36.74], [1.44, 8.14, 36.41], [5.63, 8.28, 36.24], [2.39, 3.44, 35.86], [4.67, 3.56, 35.68], [5.51, 1.46, 35.35], [1.42, 1.39, 35.12], [2.28, 7.48, 34.38], [4.65, 7.26, 34.33], [5.21, 4.95, 33.95], [1.37, 5.0, 33.99], [4.69, 0.72, 32.86], [2.02, 0.7, 32.89], [1.45, 8.76, 32.45], [5.52, 8.58, 32.58], [4.62, 4.19, 31.74], [2.24, 4.43, 31.57], [1.51, 2.32, 31.32], [5.71, 2.21, 30.87], [2.41, 7.74, 30.48], [4.78, 7.71, 30.6], [5.5, 5.68, 30.09], [1.19, 6.07, 29.17], [2.59, 1.92, 29.35], [4.93, 1.1, 28.92], [5.48, 9.12, 29.0], [1.82, 9.83, 29.08]], "relaxed_positions_A": [[1.61, 10.23, 6.92], [1.61, 3.22, 6.59], [3.23, 2.61, 7.4], [3.23, 0.64, 7.52], [3.23, 10.4, 9.42], [3.23, 3.23, 9.35], [1.62, 2.62, 10.27], [1.61, 0.64, 10.3], [1.62, 0.0, 12.15], [1.62, 3.23, 12.15], [3.23, 2.6, 13.09], [3.23, 0.63, 13.09], [3.23, 0.0, 14.95], [3.23, 3.23, 14.95], [1.62, 2.6, 15.89], [1.62, 0.63, 15.89], [1.62, 0.0, 17.75], [1.62, 3.23, 17.75], [3.23, 2.6, 18.69], [3.23, 0.63, 18.69], [3.23, 0.0, 20.55], [3.23, 3.23, 20.55], [1.62, 2.6, 21.48], [1.62, 0.63, 21.48], [1.62, 10.4, 23.35], [1.62, 3.23, 23.34], [0.02, 2.61, 24.27], [6.46, 0.65, 24.23], [3.27, 10.39, 26.11], [3.13, 3.25, 26.16], [1.61, 2.4, 27.08], [1.59, 0.46, 26.93], [1.61, 5.03, 6.92], [1.61, 8.42, 6.59], [3.23, 7.81, 7.4], [3.23, 5.85, 7.52], [3.23, 5.19, 9.42], [3.23, 8.44, 9.35], [1.62, 7.83, 10.27], [1.61, 5.85, 10.3], [1.62, 5.2, 12.15], [1.62, 8.43, 12.15], [3.23, 7.8, 13.09], [3.23, 5.83, 13.09], [3.23, 5.2, 14.95], [3.23, 8.43, 14.95], [1.62, 7.8, 15.89], [1.62, 5.83, 15.89], [1.62, 5.2, 17.75], [1.62, 8.43, 17.75], [3.23, 7.8, 18.69], [3.23, 5.83, 18.69], [3.23, 5.2, 20.55], [3.23, 8.43, 20.55], [1.62, 7.8, 21.48], [1.62, 5.83, 21.48], [1.62, 5.2, 23.34], [1.64, 8.42, 23.35], [6.46, 7.75, 24.2], [0.02, 5.79, 24.28], [3.18, 5.23, 26.25], [3.28, 8.42, 26.17], [1.61, 7.75, 26.82], [1.59, 5.87, 27.22], [4.84, 10.23, 6.92], [4.84, 3.22, 6.59], [6.46, 2.61, 7.4], [6.46, 0.64, 7.52], [6.46, 10.4, 9.42], [6.46, 3.23, 9.35], [4.85, 2.62, 10.27], [4.85, 0.64, 10.3], [4.85, 0.0, 12.15], [4.85, 3.23, 12.15], [6.46, 2.6, 13.09], [6.46, 0.63, 13.09], [6.46, 0.0, 14.95], [6.46, 3.23, 14.95], [4.85, 2.6, 15.89], [4.85, 0.63, 15.89], [4.85, 0.0, 17.75], [4.85, 3.23, 17.75], [6.46, 2.6, 18.69], [6.46, 0.63, 18.69], [6.46, 0.0, 20.55], [6.46, 3.23, 20.55], [4.85, 2.6, 21.48], [4.85, 0.63, 21.48], [4.84, 0.0, 23.33], [4.85, 3.23, 23.37], [3.21, 2.6, 24.26], [3.24, 0.63, 24.25], [6.4, 10.36, 26.07], [0.1, 3.24, 26.19], [4.84, 2.71, 26.79], [4.85, 0.8, 26.92], [4.84, 5.03, 6.92], [4.84, 8.42, 6.59], [6.46, 7.81, 7.4], [6.46, 5.85, 7.52], [6.46, 5.19, 9.42], [6.46, 8.44, 9.35], [4.85, 7.83, 10.27], [4.85, 5.85, 10.3], [4.85, 5.2, 12.15], [4.85, 8.43, 12.15], [6.46, 7.8, 13.09], [6.46, 5.83, 13.09], [6.46, 5.2, 14.95], [6.46, 8.43, 14.95], [4.85, 7.8, 15.89], [4.85, 5.83, 15.89], [4.85, 5.2, 17.75], [4.85, 8.43, 17.75], [6.46, 7.8, 18.69], [6.46, 5.83, 18.69], [6.46, 5.2, 20.55], [6.46, 8.43, 20.55], [4.85, 7.8, 21.48], [4.85, 5.83, 21.48], [4.83, 5.21, 23.38], [4.84, 8.43, 23.34], [3.25, 7.77, 24.28], [3.2, 5.81, 24.31], [0.02, 5.24, 26.22], [-0.0, 8.4, 26.05], [4.9, 7.7, 27.09], [4.84, 5.83, 26.92], [4.37, 3.79, 53.25], [1.92, 4.24, 53.9], [1.29, 2.28, 52.8], [5.6, 1.52, 53.35], [4.29, 7.77, 51.99], [2.15, 7.72, 52.8], [1.45, 5.68, 52.17], [5.61, 5.8, 52.06], [2.48, 0.77, 51.49], [4.75, 0.98, 51.31], [5.66, 9.32, 50.94], [1.61, 9.0, 50.9], [2.29, 4.97, 50.13], [4.67, 4.72, 50.14], [5.27, 2.46, 49.63], [1.46, 2.44, 49.66], [4.66, 8.47, 48.63], [2.01, 8.48, 48.62], [1.43, 6.19, 48.24], [5.53, 5.96, 48.19], [4.67, 1.66, 47.46], [2.3, 1.58, 47.21], [1.46, 9.88, 46.89], [5.65, 10.02, 46.72], [2.41, 5.18, 46.33], [4.69, 5.3, 46.16], [5.53, 3.2, 45.82], [1.44, 3.13, 45.59], [2.29, 9.22, 44.85], [4.67, 9.0, 44.81], [5.24, 6.72, 44.43], [1.42, 6.71, 44.4], [4.66, 2.41, 43.4], [2.01, 2.41, 43.38], [1.43, 0.13, 43.01], [5.53, 10.3, 42.96], [4.67, 6.0, 42.23], [2.3, 5.92, 41.98], [1.46, 3.82, 41.65], [5.65, 3.96, 41.48], [2.41, 9.52, 41.1], [4.69, 9.64, 40.92], [5.53, 7.54, 40.59], [1.44, 7.47, 40.36], [2.29, 3.16, 39.62], [4.67, 2.94, 39.58], [5.24, 0.66, 39.2], [1.42, 0.64, 39.17], [4.66, 6.75, 38.17], [2.01, 6.75, 38.15], [1.43, 4.47, 37.78], [5.53, 4.24, 37.73], [4.67, 10.34, 36.99], [2.3, 10.26, 36.75], [1.46, 8.16, 36.42], [5.65, 8.3, 36.25], [2.41, 3.45, 35.87], [4.69, 3.58, 35.69], [5.53, 1.48, 35.36], [1.44, 1.41, 35.13], [2.29, 7.5, 34.39], [4.67, 7.28, 34.34], [5.22, 4.97, 33.95], [1.38, 5.02, 34.01], [4.69, 0.76, 32.9], [2.03, 0.7, 32.89], [1.45, 8.75, 32.46], [5.53, 8.59, 32.58], [4.64, 4.18, 31.76], [2.27, 4.43, 31.6], [1.5, 2.33, 31.34], [5.71, 2.2, 30.88], [2.42, 7.75, 30.49], [4.79, 7.72, 30.6], [5.51, 5.69, 30.1], [1.21, 6.09, 29.18], [2.58, 1.95, 29.35], [4.87, 1.09, 28.92], [5.49, 9.14, 28.99], [1.82, 9.85, 29.1]], "largest_force_eV_per_A": 0.019}, "notes_on_the_results": {"warnings": ["In r²SCAN's narrower gaps the two crystals' bands overlap, so charge that passes between them may make the offsets too small."]}, "run_times": ["structure search with the learned potential PET-MAD and D3 (208 atoms): 446 s on 16 vCPUs (AMD EPYC).", "r²SCAN+rVV10 potentials and edges of a bulk crystal in our DFT code, 2 runs (4 to 16 atoms): 4 to 11 s each on 16 vCPUs (AMD EPYC).", "HSE06 band edges of a bulk crystal in our DFT code, 2 runs (4 to 16 atoms): 12 to 13 s each on 16 vCPUs (AMD EPYC, Intel Xeon).", "r²SCAN+rVV10 relaxation of a slab in our DFT code, 3 runs (80 to 208 atoms): 50 to 1,209 s each on 16 vCPUs (AMD EPYC, Intel Xeon).", "r²SCAN+rVV10 single point of a slab in our DFT code, 3 runs (80 to 208 atoms): 53 to 658 s each on 16 vCPUs (AMD EPYC)."]}